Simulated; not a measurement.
{"formula": "Cm2O2(SO4)", "space_group": "C2/c", "property": "altermagnetism and spin splitting", "method": {"name": "r²SCAN", "program": "dft", "known_error": "Its classing of a given order agreed with a second analysis for all 137 antiferromagnets in our tests, so it is as sure as the calculated order and structure."}, "notes": ["These values belong to the calculated collinear order, which may well not be the real one, and another order would have others.", "The values leave out spin–orbit coupling.", "The remaining notes are on the crystal's structure and ground state.", "Rough estimates, from structures that learned potentials relaxed, put some other structures of this formula higher, and DFT didn't calculate them.", "Nearly all the compounds of Cm from which the hull is built are copies of like elements' compounds, so a missing competing phase is likelier than usual.", "The gap in r²SCAN is typically 20 to 30% too narrow, by our tests.", "With spin–orbit coupling a gap in r²SCAN is usually too narrow, so it needn't be nearer the real one than the gap without.", "r²SCAN can choose the wrong magnetic order, or give one to a crystal that really has none."], "values": {"is_altermagnet": false, "largest_spin_moment_within_a_sphere_μB": 6.38, "best_other_order_less_best_altermagnet_meV_per_magnetic_atom": -8.8}, "structure": {"cell": {"a": 13.965, "b": 4.213, "c": 8.183, "beta": 107.29}, "sites": [["Cm", "8f", 0.1684, 0.007, 0.0839], ["S", "4e", 0, 0.4434, 0.25], ["O", "8f", 0.0011, 0.2357, 0.3976], ["O", "8f", 0.0914, 0.3606, 0.7946], ["O", "8f", 0.2464, 0.485, 0.6231]], "relaxed_in": "r²SCAN", "starting_structure": "a guess, made by putting other elements into another crystal's structure, with its cell estimated from like compounds, by learned potentials and a fit to DFT's volumes"}, "ground_state": {"method": "r²SCAN", "program": "dft", "energy_above_hull_meV_per_atom": 0, "magnetic_order": "antiferromagnetic"}, "notes_on_the_results": {"notes": ["In the calculated order, spins are opposed in all of the Cm–Cm pairs at 3.62 Å and in all at 3.65 Å. The real crystal's pattern can be another.", "It isn't an altermagnet, since an inversion takes one spin's atoms to the other's, which makes the two spins' bands the same at every k-point. Of the orders that were searched, the best altermagnet lies 8.8 meV per Cm higher. That compares the best order of each sort on the structure and k-points of the search's rougher runs, and so leaves out what each gains by relaxing."]}}